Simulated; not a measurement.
{"material": "P6₃/mmc Ti(0001) on F-43m InP(110)", "family": "metals on semiconductors and insulators", "design": {"substrate": "InP", "film": "Ti", "fit": 1}, "method": "One abrupt interface between two stoichiometric slabs in vacuum, at 0 K, with the film strained to the substrate. Indices are on the axes of each space group's standard setting. Each crystal was relaxed beforehand in r²SCAN+rVV10 in VASP. The learned potential PET-MAD ranked its faces and endings, and with D3 chose the arrangement, and but for magnetic metals and some other magnets set the film's thinning and inner displacements and each slab's far face, which DFT holds as they are. r²SCAN+rVV10 in our DFT code (PAW, 480 eV, dipole correction) relaxed up to 6 Å on each side of the interface, and the same atoms of each slab alone, for up to three pairs of endings. The values are those of the pair with the highest work of separation less the cost of its two cuts, which is the potential's less what the bare slabs gain in DFT. Band edges are those of the unstrained bulk crystals in HSE06, plus any spin–orbit shift from r²SCAN in VASP, lined up by the atoms' potentials in each slab's middle, and followed to the interface along any field there.", "check_against_measurements": {"summary": "The barriers were compared with published measurements on 249 pairs, whatever face was measured and with a pair's two barriers related by its measured gap, and were 0.45 eV off for electrons and 0.53 for holes (root mean square), with the largest misses on wide gaps. Their differences between two substrates under one metal beat predicting none, though for electrons only narrowly without the gaps of over 5 eV, but those between two metals on one substrate didn't: they were 0.44 eV off against 0.38, though 70% of those measured at 0.2 eV or more had the right sign. The works were compared with those of 62 pairs, mostly from liquid drops on ceramics or glass and then raised by 28% (the median by which the solid metals' calculated surface energies exceed their liquids' measured surface tensions), and were 0.76 J/m² too high on average, most of all on nitrides, SiC and diamond, and their differences were worse than predicting none (1.04 against 0.54 J/m²). The dipole is unchecked. Where two metals' barriers were calculated to differ by 0.65 eV or more, the measured difference was typically a third of that, so a ranking of metals is the calculation's, and may not hold in real contacts. The 25 electron barriers that were calculated at 0.6 eV or less, with 1.5 eV or more for holes, were 0.5 eV too low on average. About a fifth of the library was added after this comparison: most of its magnets, ordered alloys and semimetals, every crystal of over 24 atoms, and those with Pr, Nd or a noble gas. Eleven electron barriers with those metals, seven of them Cr's, were then 0.77 eV off, or 0.43 without Cr on BN, which was 2.2 eV too low. Three more were stopped unfinished.", "properties": {"electron barrier": {"bar": "missed, with an error in a change of substrate of 0.63 eV, against a bar of 0.40 and 1.31 for predicting no change", "least_change_taken_as_resolved": "0.65 eV"}, "hole barrier": {"bar": "missed, with an error in a change of substrate of 0.80 eV, against a bar of 0.40 and 1.71 for predicting no change", "least_change_taken_as_resolved": "0.8 eV"}}, "failed": {"a barrier's change between two metals on one substrate": "an error of 0.44 eV, against a bar of 0.40 and 0.38 for predicting no change", "work of separation": "an error in a change of 1.04 J/m², against a bar of 0.45 and 0.54 for predicting no change"}}, "known_limit": "Against measurements of liquid metals on crystals with a gap, this method's works of separation did worse than predicting no change. They are those of ideal, clean faces, and can be many times the measured ones, above all on diamond, SiC and nitrides. Our DFT code often warns that a k-mesh, which is shifted off Γ, lacks the crystal's symmetry. For 107 bulk crystals with that warning, the HSE06 gaps were within 0.1 eV of VASP's. Its effect on the slabs is untested.", "warnings": ["Nothing tests how far the two crystals would react in time, or whether this interface could be grown. Other faces, endings or oxygen contents can give very different values."], "caution": "Some of these results are doubtful; see the notes after them.", "substrate": {"formula": "InP", "space_group": "F-43m", "lattice_lengths_A": [5.886, 5.886, 5.886], "face": "(110)", "cells_in_the_ending": 1, "outer_planes_before_relaxing": "InP, InP at 2.1 Å", "on_the_relaxed_bare_face": "each element's outermost atom lies at a depth of 0.0 Å for P and 0.7 Å for In", "hse06_gap_eV": 1.38, "r2scan_rvv10_gap_without_spin_orbit_coupling_eV": 1.06, "spin_orbit_coupling_included": true, "bare_ionisation_energy_eV": 5.61, "bare_electron_affinity_eV": 4.23}, "film": {"formula": "Ti", "space_group": "P6_3/mmc", "lattice_lengths_A": [2.93, 2.93, 4.638], "face": "(0001)", "cells_in_the_ending": 1, "outer_planes_before_relaxing": "Ti, Ti at 2.3 Å", "note": "The lattice lengths are the unstrained crystal's, and the bare levels the strained film's.", "bare_work_function_eV": 4.61}, "fit": "16 cells of Ti(0001) on 5 of InP(110), with [11-20] along [001], in 122.5 Å² and 190 atoms; the film is strained by +2.5% and +0.4% in the plane and −1.0% along its normal", "values": {"electron_barrier_eV": 0.14, "hole_barrier_eV": 1.24, "work_of_separation_J_per_m2": 2.79, "shortest_distance_across_A": 2.36, "interface_dipole_eV": 0.24}, "standard_errors": {"electron_barrier_eV": 0.2, "hole_barrier_eV": 0.2, "interface_dipole_eV": 0.2}, "definitions": {"electron_barrier_eV": "The substrate's conduction edge less the Fermi level.", "hole_barrier_eV": "The Fermi level less the substrate's valence edge.", "work_of_separation_J_per_m2": "The energy to part the interface into two relaxed slabs, with the film still strained.", "shortest_distance_across_A": "The shortest distance between an atom of the substrate and one of the film.", "interface_dipole_eV": "How far joining raises the film's levels against the substrate's, from where a common vacuum level puts them.", "standard_errors": "Rough allowances for tied endings, a field in a slab, charge in r²SCAN's bands or a semimetal's gap on the k-mesh. They aren't statistical, and leave out the method's own error."}, "search": ["the learned potential PET-MAD, with D3's dispersion, relaxed 32 placings, and has a work of separation of 2.88 J/m² for this one", "InP ends, before relaxing and in one cell of its face, in InP, InP at 2.1 Å", "Ti ends, before relaxing and in one cell of its face, in Ti, Ti at 2.3 Å"], "other_endings": [], "bonding": "shortest distance across 2.36 Å (Ti–P, the film's atom first); contacts within 1.17 times their covalent radii and 0.7 Å of both atoms' shortest: Ti–P 13.9 per nm² at 2.36–3.01 Å, Ti–In 9.8 per nm² at 2.63–3.07 Å", "structure": {"cell_A": [[0.0, 5.886, 0.0], [-20.81, 0.0, 0.0], [0.0, 0.0, 46.08]], "symbols": "In P In P In P In P In P In P In P In P In P In P In P In P In P In P In P In P In P In P In P In P In P In P In P In P In P In P In P In P In P In P In P In P In P In P In P In P In P In P In P In P In P In P In P In P In P In P In P In P In P In P In P In P In P In P In P Ti Ti Ti Ti Ti Ti Ti Ti Ti Ti Ti Ti Ti Ti Ti Ti Ti Ti Ti Ti Ti Ti Ti Ti Ti Ti Ti Ti Ti Ti Ti Ti Ti Ti Ti Ti Ti Ti Ti Ti Ti Ti Ti Ti Ti Ti Ti Ti Ti Ti Ti Ti Ti Ti Ti Ti Ti Ti Ti Ti Ti Ti Ti Ti Ti Ti Ti Ti Ti Ti Ti Ti Ti Ti Ti Ti Ti Ti Ti Ti", "substrate_atoms": 110, "positions_from_the_learned_potential_A": [[-16.65, 5.47, 7.56], [-14.57, 4.23, 6.9], [-14.56, 2.93, 9.12], [-16.65, 1.47, 9.22], [-16.65, 5.87, 11.32], [-14.57, 4.38, 11.26], [-14.57, 2.94, 13.36], [-16.65, 1.47, 13.36], [-16.65, 0.0, 15.45], [-14.57, 4.41, 15.45], [-14.57, 2.94, 17.53], [-16.65, 1.47, 17.53], [-16.65, 0.0, 19.61], [-14.57, 4.41, 19.61], [-14.57, 2.94, 21.69], [-16.65, 1.47, 21.69], [-16.66, 5.86, 23.73], [-14.55, 4.46, 23.77], [-14.59, 3.1, 25.91], [-16.61, 1.53, 25.73], [-16.35, 0.56, 27.99], [-14.8, 4.16, 28.27], [-12.49, 5.47, 7.56], [-10.41, 4.23, 6.9], [-10.4, 2.93, 9.12], [-12.48, 1.47, 9.22], [-12.48, 5.87, 11.32], [-10.4, 4.38, 11.26], [-10.41, 2.94, 13.36], [-12.49, 1.47, 13.36], [-12.49, 0.0, 15.45], [-10.41, 4.41, 15.45], [-10.41, 2.94, 17.53], [-12.49, 1.47, 17.53], [-12.49, 0.0, 19.61], [-10.41, 4.41, 19.61], [-10.41, 2.94, 21.69], [-12.49, 1.47, 21.69], [-12.5, 0.06, 23.78], [-10.42, 4.49, 23.75], [-10.41, 3.1, 25.85], [-12.49, 1.62, 25.82], [-12.33, 0.89, 28.21], [-10.55, 4.25, 28.17], [-8.33, 5.47, 7.56], [-6.24, 4.23, 6.9], [-6.24, 2.93, 9.12], [-8.32, 1.47, 9.22], [-8.32, 5.87, 11.32], [-6.24, 4.38, 11.26], [-6.24, 2.94, 13.36], [-8.32, 1.47, 13.36], [-8.32, 0.0, 15.45], [-6.24, 4.41, 15.45], [-6.24, 2.94, 17.53], [-8.32, 1.47, 17.53], [-8.32, 0.0, 19.61], [-6.24, 4.41, 19.61], [-6.24, 2.94, 21.69], [-8.32, 1.47, 21.69], [-8.3, 5.88, 23.73], [-6.27, 4.35, 23.84], [-6.2, 2.91, 25.98], [-8.36, 1.56, 25.74], [-8.72, 0.53, 27.95], [-6.05, 3.52, 28.46], [-4.16, 5.47, 7.56], [-2.08, 4.23, 6.9], [-2.08, 2.93, 9.12], [-4.16, 1.47, 9.22], [-4.16, 5.87, 11.32], [-2.08, 4.38, 11.26], [-2.08, 2.94, 13.36], [-4.16, 1.47, 13.36], [-4.16, 0.0, 15.45], [-2.08, 4.41, 15.45], [-2.08, 2.94, 17.53], [-4.16, 1.47, 17.53], [-4.16, 0.0, 19.61], [-2.08, 4.41, 19.61], [-2.08, 2.94, 21.69], [-4.16, 1.47, 21.69], [-4.2, 5.79, 23.67], [-2.09, 4.39, 23.79], [-2.1, 2.78, 25.74], [-4.19, 1.35, 25.72], [-3.69, 0.32, 27.96], [-2.14, 2.72, 28.38], [-0.0, 5.47, 7.56], [-18.73, 4.23, 6.9], [-18.73, 2.93, 9.12], [-20.81, 1.47, 9.22], [-20.81, 5.87, 11.32], [-18.73, 4.38, 11.26], [-18.73, 2.94, 13.36], [0.0, 1.47, 13.36], [0.0, 0.0, 15.45], [-18.73, 4.41, 15.45], [-18.73, 2.94, 17.53], [0.0, 1.47, 17.53], [0.0, 0.0, 19.61], [-18.73, 4.41, 19.61], [-18.73, 2.94, 21.69], [0.0, 1.47, 21.69], [-20.78, 5.79, 23.67], [-18.71, 4.35, 23.84], [-18.77, 2.88, 25.97], [-20.81, 1.36, 25.7], [-0.51, 0.35, 27.94], [-18.9, 3.46, 28.46], [-17.68, 1.26, 39.18], [-16.77, 5.68, 37.02], [-17.7, 1.27, 34.69], [-16.85, 5.7, 32.36], [-17.79, 1.5, 30.19], [-15.08, 5.68, 39.18], [-14.17, 4.21, 37.02], [-15.1, 5.68, 34.69], [-14.09, 4.12, 32.3], [-14.83, 5.72, 30.19], [-17.68, 4.21, 39.18], [-16.77, 2.74, 37.02], [-17.7, 4.21, 34.69], [-16.76, 2.82, 32.38], [-17.29, 4.32, 29.96], [-15.08, 2.74, 39.18], [-14.17, 1.27, 37.02], [-15.1, 2.74, 34.69], [-14.36, 1.27, 32.58], [-15.01, 2.58, 30.11], [-12.48, 1.26, 39.18], [-11.57, 5.68, 37.02], [-12.5, 1.27, 34.69], [-11.6, 5.59, 32.48], [-12.56, 1.37, 30.75], [-9.88, 5.68, 39.18], [-8.97, 4.21, 37.02], [-9.9, 5.68, 34.69], [-8.96, 4.17, 32.39], [-10.05, 5.7, 30.18], [-12.48, 4.21, 39.18], [-11.57, 2.74, 37.02], [-12.5, 4.21, 34.69], [-11.45, 2.87, 32.47], [-12.54, 4.11, 29.79], [-9.88, 2.74, 39.18], [-8.97, 1.27, 37.02], [-9.9, 2.74, 34.69], [-9.01, 1.3, 32.33], [-10.03, 2.69, 30.03], [-7.28, 1.26, 39.18], [-6.37, 5.68, 37.02], [-7.3, 1.27, 34.69], [-6.47, 5.74, 32.4], [-7.19, 1.51, 30.13], [-4.68, 5.68, 39.18], [-3.77, 4.21, 37.02], [-4.7, 5.68, 34.69], [-3.71, 4.16, 32.37], [-4.92, 5.42, 30.25], [-7.28, 4.21, 39.18], [-6.37, 2.74, 37.02], [-7.3, 4.21, 34.69], [-6.28, 2.89, 32.32], [-7.52, 4.37, 30.1], [-4.68, 2.74, 39.18], [-3.77, 1.27, 37.02], [-4.7, 2.74, 34.69], [-3.81, 1.2, 32.39], [-4.45, 2.61, 29.99], [-2.07, 1.26, 39.18], [-1.17, 5.68, 37.02], [-2.09, 1.27, 34.69], [-1.08, 5.62, 32.4], [-2.02, 1.12, 30.22], [-20.28, 5.68, 39.18], [-19.38, 4.21, 37.02], [-20.3, 5.68, 34.69], [-19.28, 4.07, 32.35], [-19.97, 5.43, 30.17], [-2.07, 4.21, 39.18], [-1.17, 2.74, 37.02], [-2.09, 4.21, 34.69], [-1.19, 2.74, 32.39], [-2.04, 4.3, 30.1], [-20.28, 2.74, 39.18], [-19.38, 1.27, 37.02], [-20.3, 2.74, 34.69], [-19.44, 1.23, 32.37], [-20.49, 2.6, 30.01]], "relaxed_positions_A": [[-16.65, 5.47, 7.56], [-14.57, 4.23, 6.9], [-14.56, 2.93, 9.12], [-16.65, 1.47, 9.22], [-16.65, 5.87, 11.32], [-14.57, 4.38, 11.26], [-14.57, 2.94, 13.36], [-16.65, 1.47, 13.36], [-16.65, 0.0, 15.45], [-14.57, 4.41, 15.45], [-14.57, 2.94, 17.53], [-16.65, 1.47, 17.53], [-16.65, 0.0, 19.61], [-14.57, 4.41, 19.61], [-14.57, 2.94, 21.69], [-16.65, 1.47, 21.69], [-16.67, 5.86, 23.74], [-14.57, 4.44, 23.78], [-14.62, 3.06, 25.93], [-16.66, 1.51, 25.76], [-16.43, 0.46, 28.0], [-14.78, 4.15, 28.28], [-12.49, 5.47, 7.56], [-10.41, 4.23, 6.9], [-10.4, 2.93, 9.12], [-12.48, 1.47, 9.22], [-12.48, 5.87, 11.32], [-10.4, 4.38, 11.26], [-10.41, 2.94, 13.36], [-12.49, 1.47, 13.36], [-12.49, 0.0, 15.45], [-10.41, 4.41, 15.45], [-10.41, 2.94, 17.53], [-12.49, 1.47, 17.53], [-12.49, 0.0, 19.61], [-10.41, 4.41, 19.61], [-10.41, 2.94, 21.69], [-12.49, 1.47, 21.69], [-12.51, 0.04, 23.79], [-10.43, 4.46, 23.77], [-10.44, 3.06, 25.89], [-12.53, 1.58, 25.83], [-12.45, 0.65, 28.15], [-10.63, 4.3, 28.16], [-8.33, 5.47, 7.56], [-6.24, 4.23, 6.9], [-6.24, 2.93, 9.12], [-8.32, 1.47, 9.22], [-8.32, 5.87, 11.32], [-6.24, 4.38, 11.26], [-6.24, 2.94, 13.36], [-8.32, 1.47, 13.36], [-8.32, 0.0, 15.45], [-6.24, 4.41, 15.45], [-6.24, 2.94, 17.53], [-8.32, 1.47, 17.53], [-8.32, 0.0, 19.61], [-6.24, 4.41, 19.61], [-6.24, 2.94, 21.69], [-8.32, 1.47, 21.69], [-8.33, 5.87, 23.74], [-6.28, 4.36, 23.82], [-6.21, 2.96, 25.99], [-8.35, 1.56, 25.72], [-8.71, 0.49, 27.92], [-6.03, 3.49, 28.5], [-4.16, 5.47, 7.56], [-2.08, 4.23, 6.9], [-2.08, 2.93, 9.12], [-4.16, 1.47, 9.22], [-4.16, 5.87, 11.32], [-2.08, 4.38, 11.26], [-2.08, 2.94, 13.36], [-4.16, 1.47, 13.36], [-4.16, 0.0, 15.45], [-2.08, 4.41, 15.45], [-2.08, 2.94, 17.53], [-4.16, 1.47, 17.53], [-4.16, 0.0, 19.61], [-2.08, 4.41, 19.61], [-2.08, 2.94, 21.69], [-4.16, 1.47, 21.69], [-4.21, 5.79, 23.68], [-2.09, 4.4, 23.78], [-2.11, 2.8, 25.75], [-4.21, 1.39, 25.69], [-3.85, 0.5, 28.0], [-2.13, 2.8, 28.38], [-0.0, 5.47, 7.56], [-18.73, 4.23, 6.9], [-18.73, 2.93, 9.12], [-20.81, 1.47, 9.22], [-20.81, 5.87, 11.32], [-18.73, 4.38, 11.26], [-18.73, 2.94, 13.36], [0.0, 1.47, 13.36], [0.0, 0.0, 15.45], [-18.73, 4.41, 15.45], [-18.73, 2.94, 17.53], [0.0, 1.47, 17.53], [0.0, 0.0, 19.61], [-18.73, 4.41, 19.61], [-18.73, 2.94, 21.69], [0.0, 1.47, 21.69], [-20.79, 5.79, 23.68], [-18.72, 4.35, 23.83], [-18.79, 2.93, 25.98], [-20.81, 1.39, 25.69], [-0.5, 0.39, 27.93], [-18.91, 3.56, 28.46], [-17.62, 1.29, 39.21], [-16.72, 5.7, 37.06], [-17.64, 1.29, 34.73], [-16.76, 5.73, 32.39], [-17.67, 1.49, 30.27], [-15.02, 5.7, 39.21], [-14.11, 4.23, 37.06], [-15.04, 5.71, 34.73], [-14.05, 4.21, 32.36], [-14.84, 5.77, 30.23], [-17.62, 4.23, 39.21], [-16.72, 2.76, 37.06], [-17.64, 4.24, 34.73], [-16.69, 2.85, 32.43], [-17.37, 4.34, 30.1], [-15.02, 2.76, 39.21], [-14.11, 1.29, 37.06], [-15.04, 2.76, 34.73], [-14.26, 1.32, 32.59], [-14.95, 2.63, 30.19], [-12.42, 1.29, 39.21], [-11.51, 5.7, 37.06], [-12.44, 1.29, 34.73], [-11.54, 5.62, 32.49], [-12.46, 1.35, 30.69], [-9.82, 5.7, 39.21], [-8.91, 4.23, 37.06], [-9.84, 5.71, 34.73], [-8.91, 4.2, 32.42], [-9.94, 5.72, 30.2], [-12.42, 4.23, 39.21], [-11.51, 2.76, 37.06], [-12.44, 4.24, 34.73], [-11.44, 2.89, 32.49], [-12.52, 4.13, 29.93], [-9.82, 2.76, 39.21], [-8.91, 1.29, 37.06], [-9.84, 2.76, 34.73], [-9.0, 1.33, 32.36], [-9.96, 2.74, 30.08], [-7.22, 1.29, 39.21], [-6.31, 5.7, 37.06], [-7.24, 1.29, 34.73], [-6.42, 5.78, 32.45], [-7.2, 1.42, 30.19], [-4.62, 5.7, 39.21], [-3.71, 4.23, 37.06], [-4.64, 5.71, 34.73], [-3.68, 4.16, 32.44], [-4.79, 5.45, 30.35], [-7.22, 4.23, 39.21], [-6.31, 2.76, 37.06], [-7.24, 4.24, 34.73], [-6.26, 2.88, 32.37], [-7.4, 4.36, 30.22], [-4.62, 2.76, 39.21], [-3.71, 1.29, 37.06], [-4.64, 2.76, 34.73], [-3.72, 1.21, 32.43], [-4.48, 2.59, 30.15], [-2.02, 1.29, 39.21], [-1.11, 5.7, 37.06], [-2.04, 1.29, 34.73], [-1.04, 5.65, 32.43], [-1.97, 1.17, 30.24], [-20.22, 5.7, 39.21], [-19.32, 4.23, 37.06], [-20.24, 5.71, 34.73], [-19.22, 4.13, 32.36], [-20.02, 5.55, 30.23], [-2.02, 4.23, 39.21], [-1.11, 2.76, 37.06], [-2.04, 4.24, 34.73], [-1.14, 2.76, 32.42], [-2.02, 4.33, 30.2], [-20.22, 2.76, 39.21], [-19.32, 1.29, 37.06], [-20.24, 2.76, 34.73], [-19.38, 1.27, 32.43], [-20.4, 2.68, 30.12]], "largest_force_eV_per_A": 0.071}, "notes_on_the_results": {"warnings": ["The Fermi level has reached r²SCAN's own conduction band, whose carriers hold it back, so the barriers are less sure. The edges are read just behind the relaxed atoms.", "The joined cell has rearranged, moving an atom of P in InP by 1.7 Å, and another search could end elsewhere.", "The crystals have begun to react or mix, and the values include that. These atoms have lost at least half of their shortest bonds to their own crystal, and are bonded to the other: 2 P of InP (from In to Ti)."]}, "run_times": ["structure search with the learned potential PET-MAD and D3 (190 atoms): 348 s on 16 vCPUs (AMD EPYC).", "r²SCAN+rVV10 potentials and edges of a bulk crystal in our DFT code (2 atoms): 13 s on 16 vCPUs (Intel Xeon).", "HSE06 band edges of a bulk crystal in our DFT code (2 atoms): 19 s on 16 vCPUs (Intel Xeon).", "r²SCAN+rVV10 relaxation of a slab in our DFT code (190 atoms): 1,113 s on 60 vCPUs (Intel Xeon).", "r²SCAN+rVV10 single point of a slab in our DFT code (190 atoms): 366 s on 60 vCPUs (AMD EPYC).", "r²SCAN+rVV10 relaxation of a slab in our DFT code, 2 runs (80 to 110 atoms): 126 to 191 s each on 16 vCPUs (AMD EPYC).", "r²SCAN+rVV10 single point of a slab in our DFT code, 2 runs (80 to 110 atoms): 114 to 117 s each on 16 vCPUs (AMD EPYC)."]}